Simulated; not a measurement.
{"material": "Fd-3m LuRh₂(100) on Pna2₁ ZnGeN₂(010)", "family": "metals on semiconductors and insulators", "design": {"substrate": "ZnGeN2", "film": "LuRh2", "fit": 1}, "method": "One abrupt interface between two stoichiometric slabs in vacuum, at 0 K, with the film strained to the substrate. Indices are on the axes of each space group's standard setting. Each crystal was relaxed beforehand in r²SCAN+rVV10 in VASP. The learned potential PET-MAD ranked its faces and endings, and with D3 chose the arrangement, and but for magnetic metals and some other magnets set the film's thinning and inner displacements and each slab's far face, which DFT holds as they are. r²SCAN+rVV10 in our DFT code (PAW, 480 eV, dipole correction) relaxed up to 6 Å on each side of the interface, and the same atoms of each slab alone, for up to three pairs of endings. The values are those of the pair with the highest work of separation less the cost of its two cuts, which is the potential's less what the bare slabs gain in DFT. Band edges are those of the unstrained bulk crystals in HSE06, plus any spin–orbit shift from r²SCAN in VASP, lined up by the atoms' potentials in each slab's middle, and followed to the interface along any field there.", "check_against_measurements": {"summary": "The barriers were compared with published measurements on 249 pairs, whatever face was measured and with a pair's two barriers related by its measured gap, and were 0.45 eV off for electrons and 0.53 for holes (root mean square), with the largest misses on wide gaps. Their differences between two substrates under one metal beat predicting none, though for electrons only narrowly without the gaps of over 5 eV, but those between two metals on one substrate didn't: they were 0.44 eV off against 0.38, though 70% of those measured at 0.2 eV or more had the right sign. The works were compared with those of 62 pairs, mostly from liquid drops on ceramics or glass and then raised by 28% (the median by which the solid metals' calculated surface energies exceed their liquids' measured surface tensions), and were 0.76 J/m² too high on average, most of all on nitrides, SiC and diamond, and their differences were worse than predicting none (1.04 against 0.54 J/m²). The dipole is unchecked. Where two metals' barriers were calculated to differ by 0.65 eV or more, the measured difference was typically a third of that, so a ranking of metals is the calculation's, and may not hold in real contacts. The 25 electron barriers that were calculated at 0.6 eV or less, with 1.5 eV or more for holes, were 0.5 eV too low on average. About a fifth of the library was added after this comparison: most of its magnets, ordered alloys and semimetals, every crystal of over 24 atoms, and those with Pr, Nd or a noble gas. Eleven electron barriers with those metals, seven of them Cr's, were then 0.77 eV off, or 0.43 without Cr on BN, which was 2.2 eV too low. Three more were stopped unfinished.", "properties": {"electron barrier": {"bar": "missed, with an error in a change of substrate of 0.63 eV, against a bar of 0.40 and 1.31 for predicting no change", "least_change_taken_as_resolved": "0.65 eV"}, "hole barrier": {"bar": "missed, with an error in a change of substrate of 0.80 eV, against a bar of 0.40 and 1.71 for predicting no change", "least_change_taken_as_resolved": "0.8 eV"}}, "failed": {"a barrier's change between two metals on one substrate": "an error of 0.44 eV, against a bar of 0.40 and 0.38 for predicting no change", "work of separation": "an error in a change of 1.04 J/m², against a bar of 0.45 and 0.54 for predicting no change"}}, "known_limit": "Against measurements of liquid metals on crystals with a gap, this method's works of separation did worse than predicting no change. They are those of ideal, clean faces, and can be many times the measured ones, above all on diamond, SiC and nitrides. Where our DFT code holds a lanthanide's 4f shell in the core, it uses pslibrary's PAW files with an added f projector. That projector was set by agreement with VASP, so a repeat in VASP isn't wholly independent.", "warnings": ["The 4f electrons of Lu are held in the core, as for a trivalent atom, by pslibrary's PAW files with an added f projector that was set by agreement with VASP.", "Nothing tests how far the two crystals would react in time, or whether this interface could be grown. Other faces, endings or oxygen contents can give very different values."], "substrate": {"formula": "ZnGeN2", "space_group": "Pna2_1", "lattice_lengths_A": [5.439, 6.42, 5.182], "face": "(010)", "cells_in_the_ending": 1, "outer_planes_before_relaxing": "ZnGeN₂, ZnGeN₂ at 1.7 Å", "on_the_relaxed_bare_face": "each element's outermost atom lies at a depth of 0.0 Å for N, 0.3 Å for Zn and 0.4 Å for Ge", "hse06_gap_eV": 3.26, "r2scan_rvv10_gap_without_spin_orbit_coupling_eV": 2.27, "spin_orbit_coupling_included": true, "bare_ionisation_energy_eV": 6.96, "bare_electron_affinity_eV": 3.7}, "film": {"formula": "LuRh2", "space_group": "Fd-3m", "lattice_lengths_A": [7.389, 7.389, 7.389], "face": "(100)", "cells_in_the_ending": 1, "outer_planes_before_relaxing": "Rh, Lu at 0.9 Å, Rh₂ at 1.8 Å, Lu at 2.8 Å (the cut goes through a plane of Rh₂, and leaves it partly filled, with Rh)", "on_the_relaxed_bare_face": "each element's outermost atom lies at a depth of 0.0 Å for Rh and 0.6 Å for Lu", "note": "The lattice lengths are the unstrained crystal's, and the bare levels the strained film's.", "bare_work_function_eV": 4.02}, "fit": "1 cell of LuRh₂(100) on 1 of ZnGeN₂(010), with [01-1] along [001], in 28.2 Å² and 69 atoms; the film is strained by +4.1% and −0.8% in the plane and −1.6% along its normal", "values": {"electron_barrier_eV": 1.43, "hole_barrier_eV": 1.84, "work_of_separation_J_per_m2": 3.11, "shortest_distance_across_A": 1.96, "interface_dipole_eV": -1.11}, "standard_errors": {"work_of_separation_J_per_m2": 0.11, "electron_barrier_eV": 0.17, "hole_barrier_eV": 0.17, "interface_dipole_eV": 0.38, "shortest_distance_across_A": 0.08}, "definitions": {"electron_barrier_eV": "The substrate's conduction edge less the Fermi level.", "hole_barrier_eV": "The Fermi level less the substrate's valence edge.", "work_of_separation_J_per_m2": "The energy to part the interface into two relaxed slabs, with the film still strained.", "shortest_distance_across_A": "The shortest distance between an atom of the substrate and one of the film.", "interface_dipole_eV": "How far joining raises the film's levels against the substrate's, from where a common vacuum level puts them.", "standard_errors": "Rough allowances for tied endings, a field in a slab, charge in r²SCAN's bands or a semimetal's gap on the k-mesh. They aren't statistical, and leave out the method's own error."}, "search": ["the learned potential PET-MAD, with D3's dispersion, relaxed 64 placings of 6 pairs of endings, and has a work of separation of 3.02 J/m² for this one", "ZnGeN₂ ends, before relaxing and in one cell of its face, in ZnGeN₂, ZnGeN₂ at 1.7 Å", "LuRh₂ ends, before relaxing and in one cell of its face, in Rh, Lu at 0.9 Å, Rh₂ at 1.8 Å, Lu at 2.8 Å (the cut goes through a plane of Rh₂, and leaves it partly filled, with Rh)"], "other_endings": ["in the same DFT with LuRh₂ ending in Lu, Rh₂ at 0.9 Å, Lu at 1.8 Å, Rh₂ at 2.8 Å, which ranks 0.09 J/m² behind: electron barrier 1.23 eV, hole barrier 2.03 eV, dipole −1.52 eV and work of separation 2.95 J/m², with a bare work function of 3.41 eV for LuRh₂ and Rh–N nearest across (its joined cell's furthest atom, of Lu, moved 0.46 Å)", "in the same DFT with LuRh₂ ending in Rh₂, Lu at 0.9 Å, Rh₂ at 1.8 Å, Lu at 2.8 Å, which ranks 0.14 J/m² behind: electron barrier 1.08 eV, hole barrier 2.18 eV, dipole −0.35 eV and work of separation 2.90 J/m², with a bare work function of 4.43 eV for LuRh₂ and Rh–N nearest across (its joined cell's furthest atom, of Rh, moved 0.26 Å)", "another pair of endings ties with the first, in this ranking or in the potential's alone, so its values could have come first"], "bonding": "shortest distance across 1.96 Å (Rh–N, the film's atom first); contacts within 1.17 times their covalent radii and 0.7 Å of both atoms' shortest: Rh–N 3.5 per nm² at 1.96 Å, Lu–N 3.5 per nm² at 2.19 Å, Rh–Ge 3.5 per nm² at 2.36 Å, Rh–Zn 7.1 per nm² at 2.98–3.07 Å", "structure": {"cell_A": [[5.182, 0.0, 0.0], [0.0, 5.439, 0.0], [0.0, 0.0, 44.8]], "symbols": "N Ge Zn N N Zn Ge N N Ge Zn N N Zn Ge N N Ge Zn N N Zn Ge N N Ge Zn N N Zn Ge N N Ge Zn N N Zn Ge N N Ge Zn N N Zn Ge N Rh Lu Rh Rh Lu Rh Rh Lu Rh Rh Lu Rh Rh Lu Rh Rh Lu Rh Rh Lu Rh", "substrate_atoms": 48, "positions_from_the_learned_potential_A": [[3.16, 2.27, 6.89], [2.5, 0.71, 7.33], [5.03, 2.15, 7.19], [0.75, 0.41, 7.17], [3.33, 5.06, 8.54], [2.58, 3.21, 8.58], [0.01, 5.02, 8.64], [0.55, 3.25, 8.74], [0.55, 0.53, 10.16], [5.17, 2.31, 10.26], [2.59, 0.46, 10.3], [3.31, 2.37, 10.34], [0.73, 3.08, 11.77], [0.0, 4.99, 11.85], [2.59, 3.14, 11.86], [3.15, 4.91, 11.96], [3.15, 2.19, 13.37], [2.59, 0.42, 13.46], [0.0, 2.27, 13.47], [0.73, 0.36, 13.56], [3.32, 5.08, 14.98], [2.6, 3.17, 15.06], [5.18, 5.02, 15.07], [0.56, 3.25, 15.17], [0.56, 0.53, 16.58], [5.18, 2.3, 16.67], [2.6, 0.45, 16.68], [3.32, 2.36, 16.77], [0.73, 3.08, 18.19], [0.0, 4.99, 18.27], [2.59, 3.14, 18.28], [3.15, 4.91, 18.38], [3.15, 2.19, 19.79], [2.59, 0.42, 19.88], [5.18, 2.26, 19.88], [0.73, 0.36, 19.98], [3.33, 5.08, 21.38], [2.59, 3.18, 21.47], [0.0, 5.02, 21.49], [0.56, 3.25, 21.56], [0.57, 0.53, 23.01], [0.0, 2.3, 23.05], [2.59, 0.46, 23.07], [3.33, 2.35, 23.15], [0.75, 3.1, 24.55], [0.06, 4.95, 24.75], [2.63, 3.11, 24.75], [3.25, 4.82, 24.67], [3.58, 2.0, 37.91], [2.87, 4.73, 37.3], [0.26, 0.71, 36.47], [0.26, 3.3, 36.48], [2.77, 2.0, 35.51], [1.58, 4.72, 34.71], [4.19, 4.72, 34.7], [0.23, 2.0, 33.77], [2.88, 3.36, 32.86], [2.87, 0.64, 32.86], [0.29, 4.72, 31.97], [4.16, 2.01, 31.04], [1.56, 1.98, 31.06], [2.86, 4.72, 30.12], [0.25, 0.59, 29.24], [0.32, 3.34, 29.19], [2.88, 2.02, 28.41], [1.56, 4.87, 27.39], [4.1, 4.66, 27.49], [0.29, 2.13, 26.49], [2.97, 0.99, 25.79]], "relaxed_positions_A": [[3.16, 2.27, 6.89], [2.5, 0.71, 7.33], [5.03, 2.15, 7.19], [0.75, 0.41, 7.17], [3.33, 5.06, 8.54], [2.58, 3.21, 8.58], [0.01, 5.02, 8.64], [0.55, 3.25, 8.74], [0.55, 0.53, 10.16], [5.17, 2.31, 10.26], [2.59, 0.46, 10.3], [3.31, 2.37, 10.34], [0.73, 3.08, 11.77], [0.0, 4.99, 11.85], [2.59, 3.14, 11.86], [3.15, 4.91, 11.96], [3.15, 2.19, 13.37], [2.59, 0.42, 13.46], [0.0, 2.27, 13.47], [0.73, 0.36, 13.56], [3.32, 5.08, 14.98], [2.6, 3.17, 15.06], [5.18, 5.02, 15.07], [0.56, 3.25, 15.17], [0.56, 0.53, 16.58], [5.18, 2.3, 16.67], [2.6, 0.45, 16.68], [3.32, 2.36, 16.77], [0.73, 3.08, 18.19], [0.0, 4.99, 18.27], [2.59, 3.14, 18.28], [3.15, 4.91, 18.38], [3.15, 2.19, 19.79], [2.59, 0.42, 19.88], [5.18, 2.26, 19.88], [0.73, 0.36, 19.99], [3.32, 5.08, 21.39], [2.58, 3.18, 21.48], [-0.0, 5.02, 21.5], [0.56, 3.25, 21.57], [0.56, 0.52, 23.02], [-0.01, 2.3, 23.06], [2.58, 0.46, 23.08], [3.32, 2.36, 23.15], [0.73, 3.09, 24.56], [0.04, 4.94, 24.76], [2.63, 3.1, 24.77], [3.21, 4.83, 24.7], [3.63, 2.0, 37.91], [2.92, 4.72, 37.3], [0.31, 0.7, 36.47], [0.31, 3.3, 36.47], [2.82, 2.0, 35.51], [1.64, 4.71, 34.7], [4.24, 4.72, 34.69], [0.28, 1.99, 33.76], [2.93, 3.35, 32.86], [2.93, 0.63, 32.86], [0.34, 4.71, 31.97], [4.21, 1.99, 31.04], [1.63, 1.97, 31.06], [2.91, 4.7, 30.1], [0.31, 0.58, 29.26], [0.35, 3.31, 29.2], [2.91, 2.0, 28.4], [1.6, 4.81, 27.4], [4.13, 4.68, 27.52], [0.31, 2.14, 26.49], [3.01, 1.0, 25.79]], "largest_force_eV_per_A": 0.037}, "run_times": ["structure search with the learned potential PET-MAD and D3 (69 atoms): 336 s on 16 vCPUs (AMD EPYC).", "r²SCAN+rVV10 potentials and edges of a bulk crystal in our DFT code (16 atoms): 10 s on 16 vCPUs (AMD EPYC).", "HSE06 band edges of a bulk crystal in our DFT code (16 atoms): 16 s on 16 vCPUs (AMD EPYC).", "r²SCAN+rVV10 relaxation of a slab in our DFT code, 6 runs (21 to 69 atoms): 66 to 700 s each on 16 vCPUs (AMD EPYC).", "r²SCAN+rVV10 single point of a slab in our DFT code, 6 runs (21 to 69 atoms): 30 to 493 s each on 16 vCPUs (AMD EPYC, Intel Xeon).", "r²SCAN+rVV10 relaxation of a slab in our DFT code (48 atoms): 38 s on 16 vCPUs (AMD EPYC).", "r²SCAN+rVV10 single point of a slab in our DFT code (48 atoms): 28 s on 16 vCPUs (AMD EPYC)."]}